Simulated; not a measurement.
{"series": "N replaced by 3 X (1.0 per nm², or 1/6 for each (1×1) cell of the unreconstructed face), on bare GaN(10-10)", "what_changes": "the halogen X", "about": "These values are gathered from the members' own records, and the series may have further members that aren't given here. A pair of members is compared in the methods that have both. The methods disagree on it if two put it in opposite orders, each by more than any stated margin, and it's otherwise too close to tell if one is within that margin. Signs are counted likewise. A percentage is null where the mean size is within the margin. Agreement between methods doesn't show that they're right.", "quantities": [{"quantity": "the mean energy of N(surface) + 3 HX(g) → 3 X(surface) + NH₃(g), in eV", "methods_and_checks": ["r²SCAN+rVV10, on the lowest structures that a search on learned potentials and DFT's relaxations found. A mean or a change counts from the starting surface. RPBE, rev-vdW-DF2 and HSE06 are single points on the r²SCAN+rVV10 structures and lattice, and of those only rev-vdW-DF2 has dispersion. The cell keeps the untreated lattice, so a modified layer can be strained. Energies have no zero-point, thermal or spin–orbit terms, and none is a barrier. These values haven't been checked against measurements."], "members": [{"member": "F", "note": "The added atoms lie on the surface, and break none of its back bonds. New bonds among the surface's own atoms: 1 Ga–N.", "r²SCAN+rVV10": -4.31, "RPBE": -3.62, "rev-vdW-DF2": -3.8, "HSE06": -3.98}, {"member": "Cl", "note": "Back bonds broken in the cell, besides those of the atoms that were exchanged: 0. Added atoms that lie beneath a neighbour: 0. Atoms other than H, N, O, S and halogens that lie over 1.2 Å from the starting places that they best match: 1 Ga (up to 1.3 Å). New bonds among the surface's own atoms: 1 Ga–N.", "r²SCAN+rVV10": -4.65, "RPBE": -3.48, "rev-vdW-DF2": -4.16, "HSE06": -4.21}, {"member": "Br", "note": "Back bonds broken in the cell, besides those of the atoms that were exchanged: 0. Added atoms that lie beneath a neighbour: 0. Atoms other than H, N, O, S and halogens that lie over 1.2 Å from the starting places that they best match: 1 Ga (up to 1.3 Å). New bonds among the surface's own atoms: 1 Ga–N.", "r²SCAN+rVV10": -4.77, "RPBE": -3.46, "rev-vdW-DF2": -4.26, "HSE06": -4.26}], "agreement": {"margin": 0.03, "all methods": {"on_each_member's_sign": {"agree": 3, "disagree": 0}, "on_each_pair's_order": {"agree": 0, "disagree": 2, "too_close_to_tell": 1}}, "RPBE against r²SCAN+rVV10": {"on_each_member's_sign": {"agree": 3, "disagree": 0}, "on_each_pair's_order": {"agree": 0, "disagree": 2, "too_close_to_tell": 1}, "mean_difference": 1.06, "mean_absolute_difference_as_percent_of_the_mean_size": 23.1, "mean_absolute_difference_in_changes_between_members_as_percent_of_their_mean_size": 134.8}, "rev-vdW-DF2 against r²SCAN+rVV10": {"on_each_member's_sign": {"agree": 3, "disagree": 0}, "on_each_pair's_order": {"agree": 3, "disagree": 0}, "mean_difference": 0.503, "mean_absolute_difference_as_percent_of_the_mean_size": 11.0, "mean_absolute_difference_in_changes_between_members_as_percent_of_their_mean_size": 4.3}, "HSE06 against r²SCAN+rVV10": {"on_each_member's_sign": {"agree": 3, "disagree": 0}, "on_each_pair's_order": {"agree": 3, "disagree": 0}, "mean_difference": 0.427, "mean_absolute_difference_as_percent_of_the_mean_size": 9.3, "mean_absolute_difference_in_changes_between_members_as_percent_of_their_mean_size": 39.1}}}, {"quantity": "the rise of the vacuum level over the slab's inside, in eV", "methods_and_checks": [{"for": ["F"], "about": "r²SCAN+rVV10, on the lowest structures that a search on learned potentials and DFT's relaxations found. A mean or a change counts from the starting surface. RPBE, rev-vdW-DF2 and HSE06 are single points on the r²SCAN+rVV10 structures and lattice, and of those only rev-vdW-DF2 has dispersion. The cell keeps the untreated lattice, so a modified layer can be strained. Energies have no zero-point, thermal or spin–orbit terms, and none is a barrier. These values haven't been checked against measurements."}, {"for": ["Cl", "Br"], "about": "r²SCAN+rVV10, on the lowest structures that a search on learned potentials and DFT's relaxations found. A mean or a change counts from the starting surface. RPBE, rev-vdW-DF2 and HSE06 are single points on the r²SCAN+rVV10 structures and lattice, and of those only rev-vdW-DF2 has dispersion. The cell keeps the untreated lattice, so a modified layer can be strained. Energies have no zero-point, thermal or spin–orbit terms, and none is a barrier. These values haven't been checked against measurements. A rebuilt layer's shift of levels depends on the structure that its search ended in, which all the methods share. In 76 such layers a second search moved it by a mean 22% (0.24 eV) in r²SCAN+rVV10, and by up to 2 eV, with a change of sign. It moved 78 plain overlayers' shifts by a mean 4%, and seven of those by 0.05 to 0.5 eV."}], "members": [{"member": "F", "r²SCAN+rVV10": 1.27, "RPBE": 1.26, "rev-vdW-DF2": 1.23, "HSE06": 1.36}, {"member": "Cl", "r²SCAN+rVV10": 1.19, "RPBE": 1.2, "rev-vdW-DF2": 1.12, "HSE06": 1.29}, {"member": "Br", "r²SCAN+rVV10": 1.08, "RPBE": 1.08, "rev-vdW-DF2": 0.98, "HSE06": 1.18}], "agreement": {"margin": 0.03, "all methods": {"on_each_member's_sign": {"agree": 3, "disagree": 0}, "on_each_pair's_order": {"agree": 3, "disagree": 0}}, "RPBE against r²SCAN+rVV10": {"on_each_member's_sign": {"agree": 3, "disagree": 0}, "on_each_pair's_order": {"agree": 3, "disagree": 0}, "mean_difference": 0.0, "mean_absolute_difference_as_percent_of_the_mean_size": 0.6, "mean_absolute_difference_in_changes_between_members_as_percent_of_their_mean_size": 10.5}, "rev-vdW-DF2 against r²SCAN+rVV10": {"on_each_member's_sign": {"agree": 3, "disagree": 0}, "on_each_pair's_order": {"agree": 3, "disagree": 0}, "mean_difference": -0.07, "mean_absolute_difference_as_percent_of_the_mean_size": 5.9, "mean_absolute_difference_in_changes_between_members_as_percent_of_their_mean_size": 31.6}, "HSE06 against r²SCAN+rVV10": {"on_each_member's_sign": {"agree": 3, "disagree": 0}, "on_each_pair's_order": {"agree": 3, "disagree": 0}, "mean_difference": 0.0967, "mean_absolute_difference_as_percent_of_the_mean_size": 8.2, "mean_absolute_difference_in_changes_between_members_as_percent_of_their_mean_size": 5.3}}}, {"quantity": "the energy to take off GaX₃(g), in eV", "methods_and_checks": ["r²SCAN+rVV10. Each value is one local removal from the lowest structure that a search found, with ligands from within 5 Å. What stays behind was only relaxed, so a value is an upper bound, and can jump by several eV between members with the atom that was within reach and how well its hole heals. All the methods share those structures, so their agreement doesn't make such a jump a trend in etching. None has been checked against a measurement. RPBE, rev-vdW-DF2 and HSE06 are single points on the r²SCAN+rVV10 structures and lattice, and of those only rev-vdW-DF2 has dispersion. The cell keeps the untreated lattice, so a modified layer can be strained. Energies have no zero-point, thermal or spin–orbit terms, and none is a barrier."], "members": [{"member": "F", "note": "Bonds cut: 3 Ga–N and 3 Ga–F. It had 1 of its 3 ligands, and took 2 from other atoms.", "r²SCAN+rVV10": 6.6, "RPBE": 4.74, "rev-vdW-DF2": 5.8, "HSE06": 5.98}, {"member": "Cl", "note": "Bonds cut: 3 Ga–N and 3 Ga–Cl. It had 1 of its 3 ligands, and took 2 from other atoms.", "r²SCAN+rVV10": 5.79, "RPBE": 3.52, "rev-vdW-DF2": 5.05, "HSE06": 4.93}, {"member": "Br", "note": "Bonds cut: 3 Ga–N and 3 Ga–Br. It had 1 of its 3 ligands, and took 2 from other atoms.", "r²SCAN+rVV10": 5.49, "RPBE": 3.07, "rev-vdW-DF2": 4.73, "HSE06": 4.54}], "agreement": {"margin": 0.03, "all methods": {"on_each_member's_sign": {"agree": 3, "disagree": 0}, "on_each_pair's_order": {"agree": 3, "disagree": 0}}, "RPBE against r²SCAN+rVV10": {"on_each_member's_sign": {"agree": 3, "disagree": 0}, "on_each_pair's_order": {"agree": 3, "disagree": 0}, "mean_difference": -2.18, "mean_absolute_difference_as_percent_of_the_mean_size": 36.6, "mean_absolute_difference_in_changes_between_members_as_percent_of_their_mean_size": 50.5}, "rev-vdW-DF2 against r²SCAN+rVV10": {"on_each_member's_sign": {"agree": 3, "disagree": 0}, "on_each_pair's_order": {"agree": 3, "disagree": 0}, "mean_difference": -0.767, "mean_absolute_difference_as_percent_of_the_mean_size": 12.9, "mean_absolute_difference_in_changes_between_members_as_percent_of_their_mean_size": 5.4}, "HSE06 against r²SCAN+rVV10": {"on_each_member's_sign": {"agree": 3, "disagree": 0}, "on_each_pair's_order": {"agree": 3, "disagree": 0}, "mean_difference": -0.81, "mean_absolute_difference_as_percent_of_the_mean_size": 13.6, "mean_absolute_difference_in_changes_between_members_as_percent_of_their_mean_size": 29.7}}}]}